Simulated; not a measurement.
{"series": "The cleavage of hcp crystals on (0 0 0 1), with H between sites, 1 in 4 cells", "what_changes": "the crystal", "about": "These values are gathered from the members' own records, and the series may have further members that aren't given here. A pair of members is compared in the methods that have both. The methods disagree on it if two put it in opposite orders, each by more than any stated margin, and it's otherwise too close to tell if one is within that margin. Signs are counted likewise. A percentage is null where the mean size is within the margin. Agreement between methods doesn't show that they're right.", "quantities": [{"quantity": "the change in the relaxed work of separation, in eV for each guest", "methods_and_checks": [{"for": ["Co"], "about": "The work of separation is the energy to part the crystal at a cut, per unit area, and so is the sum of the two new faces' energies. The rigid one moves the two sides apart with no atom relaxed, and the traction is its slope with the opening. The relaxed work's change for each guest is the guest's energy on the new face less that in the crystal, which is the segregation energy in Rice and Wang's theory of embrittlement. A negative one weakens the crystal. The number of guests is fixed, as in a fast fracture, and every cell is neutral. PBEsol relaxed a member in VASP 6.6.1 (a patched build), and any other functional is a single point on its structures, strained to its own lattice but for HSE06 and r²SCAN+rVV10. On the cases calculated so far, the main method passed its check against published measurements, most of them taken from abstracts or at second hand: against hydrogen's measured heats of adsorption on metals, less those of solution, the sign was right in 16 of 16. The size was off by 27% (0.19 eV) at the median of 16, and typically 1.3 times the measured one, and the order was right in 96% of the pairs whose measurements differ by over 30%."}, {"for": ["Ru"], "about": "The work of separation is the energy to part the crystal at a cut, per unit area, and so is the sum of the two new faces' energies. The rigid one moves the two sides apart with no atom relaxed, and the traction is its slope with the opening. The relaxed work's change for each guest is the guest's energy on the new face less that in the crystal, which is the segregation energy in Rice and Wang's theory of embrittlement. A negative one weakens the crystal. The number of guests is fixed, as in a fast fracture, and every cell is neutral. r²SCAN relaxed a member in VASP 6.6.1 (a patched build), and any other functional is a single point on its structures, strained to its own lattice but for HSE06 and r²SCAN+rVV10. On the cases calculated so far, the main method passed its check against published measurements, most of them taken from abstracts or at second hand: against hydrogen's measured heats of adsorption on metals, less those of solution, the sign was right in 16 of 16. The size was off by 27% (0.19 eV) at the median of 16, and typically 1.3 times the measured one, and the order was right in 96% of the pairs whose measurements differ by over 30%."}], "members": [{"member": "Co", "PBEsol": -0.62, "r2SCAN": -0.68, "RPBE": -0.64, "r2SCAN+rVV10": -0.67}, {"member": "Ru", "r2SCAN": -1.0, "PBEsol": -0.95, "RPBE": -0.92, "r2SCAN+rVV10": -0.98}], "agreement": {"margin": 0.03, "all methods": {"on_each_member's_sign": {"agree": 2, "disagree": 0}, "on_each_pair's_order": {"agree": 1, "disagree": 0}}, "r2SCAN against PBEsol": {"on_each_member's_sign": {"agree": 2, "disagree": 0}, "on_each_pair's_order": {"agree": 1, "disagree": 0}, "mean_difference": -0.055, "mean_absolute_difference_as_percent_of_the_mean_size": 7.0, "mean_absolute_difference_in_changes_between_members_as_percent_of_their_mean_size": 3.0}, "RPBE against PBEsol": {"on_each_member's_sign": {"agree": 2, "disagree": 0}, "on_each_pair's_order": {"agree": 1, "disagree": 0}, "mean_difference": 0.005, "mean_absolute_difference_as_percent_of_the_mean_size": 3.2, "mean_absolute_difference_in_changes_between_members_as_percent_of_their_mean_size": 15.2}, "r2SCAN+rVV10 against PBEsol": {"on_each_member's_sign": {"agree": 2, "disagree": 0}, "on_each_pair's_order": {"agree": 1, "disagree": 0}, "mean_difference": -0.04, "mean_absolute_difference_as_percent_of_the_mean_size": 5.1, "mean_absolute_difference_in_changes_between_members_as_percent_of_their_mean_size": 6.1}}}, {"quantity": "the change in the peak of the rigid traction, in per cent", "methods_and_checks": [{"for": ["Co"], "about": "The work of separation is the energy to part the crystal at a cut, per unit area, and so is the sum of the two new faces' energies. The rigid one moves the two sides apart with no atom relaxed, and the traction is its slope with the opening. The relaxed work's change for each guest is the guest's energy on the new face less that in the crystal, which is the segregation energy in Rice and Wang's theory of embrittlement. A negative one weakens the crystal. The number of guests is fixed, as in a fast fracture, and every cell is neutral. PBEsol relaxed a member in VASP 6.6.1 (a patched build), and any other functional is a single point on its structures, strained to its own lattice but for HSE06 and r²SCAN+rVV10. On the cases calculated so far, the main method passed its check against published measurements, most of them taken from abstracts or at second hand: against hydrogen's measured heats of adsorption on metals, less those of solution, the sign was right in 16 of 16. The size was off by 27% (0.19 eV) at the median of 16, and typically 1.3 times the measured one, and the order was right in 96% of the pairs whose measurements differ by over 30%."}, {"for": ["Ru"], "about": "The work of separation is the energy to part the crystal at a cut, per unit area, and so is the sum of the two new faces' energies. The rigid one moves the two sides apart with no atom relaxed, and the traction is its slope with the opening. The relaxed work's change for each guest is the guest's energy on the new face less that in the crystal, which is the segregation energy in Rice and Wang's theory of embrittlement. A negative one weakens the crystal. The number of guests is fixed, as in a fast fracture, and every cell is neutral. r²SCAN relaxed a member in VASP 6.6.1 (a patched build), and any other functional is a single point on its structures, strained to its own lattice but for HSE06 and r²SCAN+rVV10. On the cases calculated so far, the main method passed its check against published measurements, most of them taken from abstracts or at second hand: against hydrogen's measured heats of adsorption on metals, less those of solution, the sign was right in 16 of 16. The size was off by 27% (0.19 eV) at the median of 16, and typically 1.3 times the measured one, and the order was right in 96% of the pairs whose measurements differ by over 30%."}], "members": [{"member": "Co", "PBEsol": -4.5, "r2SCAN": -6.7, "RPBE": -5.4, "r2SCAN+rVV10": -6.3}, {"member": "Ru", "r2SCAN": -8.1, "PBEsol": -7.2, "RPBE": -7.7, "r2SCAN+rVV10": -7.7}], "agreement": {"margin": 1.0, "all methods": {"on_each_member's_sign": {"agree": 2, "disagree": 0}, "on_each_pair's_order": {"agree": 1, "disagree": 0}}, "r2SCAN against PBEsol": {"on_each_member's_sign": {"agree": 2, "disagree": 0}, "on_each_pair's_order": {"agree": 1, "disagree": 0}, "mean_difference": -1.55, "mean_absolute_difference_as_percent_of_the_mean_size": 26.5, "mean_absolute_difference_in_changes_between_members_as_percent_of_their_mean_size": 48.1}, "RPBE against PBEsol": {"on_each_member's_sign": {"agree": 2, "disagree": 0}, "on_each_pair's_order": {"agree": 1, "disagree": 0}, "mean_difference": -0.7, "mean_absolute_difference_as_percent_of_the_mean_size": 12.0, "mean_absolute_difference_in_changes_between_members_as_percent_of_their_mean_size": 14.8}, "r2SCAN+rVV10 against PBEsol": {"on_each_member's_sign": {"agree": 2, "disagree": 0}, "on_each_pair's_order": {"agree": 1, "disagree": 0}, "mean_difference": -1.15, "mean_absolute_difference_as_percent_of_the_mean_size": 19.7, "mean_absolute_difference_in_changes_between_members_as_percent_of_their_mean_size": 48.1}}}]}